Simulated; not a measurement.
{"formula": "Ra2MgBr6", "space_group": "P2_1/c", "property": "orbital make-up of the electronic states", "method": {"name": "r²SCAN+rVV10, with Löwdin's projections of the states", "program": "our DFT code", "known_error": "In our tests on 61 crystals, our DFT code and VASP agreed within 0.05 eV on a centre and 1 point on a share nine times in ten, but another choice of orbitals often changes a share by 10 to 60% of itself, and typically moves a centre by 0.1 eV, or by 0.3 for an early metal's d and 0.7 for a metal's p."}, "notes": ["Our DFT code projects the states on free atoms' orbitals, made orthogonal by Löwdin's method, and our own script averages over energy, so counts and shares are approximate.", "A shell's centre is the mean energy of the middle 80% of its filled states, over all its element's atoms, and its marks are the means around their 10% and 90% points. Its count includes its share of the bonds, so a formally empty shell has one too.", "Energies are from the valence-band top, and states are counted down to −17 eV. A shell may have gaps between its marks, so its centre is a mean and needn't be a level. Weight in a distant band can pull a mark far out, and the centre too.", "The shares of the highest filled and the lowest empty state are means over any states that are degenerate with them. Those within 0.3 eV can differ, since a flatter band nearby can outweigh that state.", "The empty d shell of Ra is projected on for the shares, and not for the counts.", "The d shell of Ra is wide enough to take in part of the neighbours' states, so its weight in the filled states can be too high.", "These states are calculated without spin–orbit coupling, which would split Br 4p.", "The remaining notes are on the crystal's structure and ground state.", "Nearly all the compounds of Ra from which the hull is built are copies of like elements' compounds, so a missing competing phase is likelier than usual.", "The gap of a halide in r²SCAN+rVV10 is typically 25 to 35% too narrow, by our tests.", "With spin–orbit coupling a gap in r²SCAN+rVV10 is usually too narrow, so it needn't be nearer the real one than the gap without."], "caution": "Some of these results are doubtful; see the notes after them.", "values": {"filled_shells": {"Br 4p": {"electrons_per_atom": 5.8, "centre_eV": -1.22, "lower_mark_eV": -2.4, "upper_mark_eV": -0.3}}, "shares_within_0.3_eV_of_the_valence_band_top_percent": {"Br 4p": 97, "Ra 6d": 1, "the rest": 2}, "shares_within_0.3_eV_of_the_conduction_band_bottom_percent": {"Br 4p": 4, "Ra 6d": 2, "the rest": 94}, "shares_of_the_highest_filled_state_percent": {"Br 4p": 98, "Ra 6d": 1, "the rest": 1}, "shares_of_the_lowest_empty_state_percent": {"Br 4p": 2, "Ra 6d": 1, "the rest": 97}}, "structure": {"cell": {"a": 7.061, "b": 8.266, "c": 12.37, "beta": 123.38}, "sites": [["Ra", "4e", 0.2834, 0.0961, 0.743], ["Mg", "2a", 0, 0, 0], ["Br", "4e", 0.1728, 0.0128, 0.2509], ["Br", "4e", 0.2136, 0.7103, 0.0414], ["Br", "4e", 0.3547, 0.171, 0.0398]], "relaxed_in": "r²SCAN+rVV10", "starting_structure": "a guess, made by putting other elements into another crystal's structure, with its cell estimated from like compounds, by learned potentials and a fit to DFT's volumes"}, "ground_state": {"method": "r²SCAN+rVV10", "program": "our DFT code", "energy_above_hull_meV_per_atom": 8, "magnetic_order": "none"}, "notes_on_the_results": {"notes": ["The rest of the states lies in shells that aren't named, such as most elements' outer s, or in no orbital, as between the atoms. At the conduction-band bottom it is so large that the named shells are a poor description. Most metals' empty p shells aren't projected on, so their neighbours' counts and shares take in part of that weight."]}, "run_times": {"this_property": ["Our DFT code, r²SCAN+rVV10 single point with density of states, 2 runs (18 atoms, 36 k-points, 336-point k-mesh for the density of states): 81 s to 1.8 min each on 16 vCPUs (Intel Xeon).", "Of these, the runs added for the analysis of the shells (methods run: r²SCAN+rVV10) used 22 vCPU-minutes.", "Of these, the runs added for the analysis of the band edges (methods run: r²SCAN+rVV10) used 29 vCPU-minutes.", "A calculation may also rest on runs that weren't added for it."]}}